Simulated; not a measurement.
{"series": "Competing phases: perovskite CaTiO₃ with 4 Na for Ca in 8 formula units, made neutral, with its cations in a quasi-random order, stress-free", "what_changes": "what makes it neutral", "about": "These values are gathered from the members' own records, and the series may have further members that aren't given here. A pair of members is compared in the methods that have both. The methods disagree on it if two put it in opposite orders, each by more than any stated margin, and it's otherwise too close to tell if one is within that margin. Signs are counted likewise. A percentage is null where the mean size is within the margin. Agreement between methods doesn't show that they're right.", "quantities": [{"quantity": "its energy over the compounds into which it could split, in meV per formula unit", "methods_and_checks": ["DFT in VASP at 0 K, in small ordered cells, from structures that the learned potential PET-MAD proposed. Each functional has its own relaxations, but for HSE06, which is on the r²SCAN+rVV10 structures. For such cells it has no check against measurements. A doped cell is one arrangement in one shape of cell, either of which can decide the sign of a change."], "members": [{"member": "4 Nb for Ti", "note": "As the cell repeats, its added Na and Nb atoms form an endless network of sites under 4 Å apart. ", "r²SCAN+rVV10": 50.4, "PBEsol": 46.7, "LDA": 44.7, "HSE06": 51.6}, {"member": "4 Ta for Ti", "note": "As the cell repeats, its added Na and Ta atoms form an endless network of sites under 4 Å apart. ", "r²SCAN+rVV10": 59.5, "PBEsol": 56.1, "LDA": 60.1, "HSE06": 50.9}], "agreement": {"margin": 1.5, "all methods": {"on_each_member's_sign": {"agree": 2, "disagree": 0}, "on_each_pair's_order": {"agree": 0, "disagree": 0, "too_close_to_tell": 1}}, "PBEsol against r²SCAN+rVV10": {"on_each_member's_sign": {"agree": 2, "disagree": 0}, "on_each_pair's_order": {"agree": 1, "disagree": 0}, "mean_difference": -3.55, "mean_absolute_difference_as_percent_of_the_mean_size": 6.5, "mean_absolute_difference_in_changes_between_members_as_percent_of_their_mean_size": 3.3}, "LDA against r²SCAN+rVV10": {"on_each_member's_sign": {"agree": 2, "disagree": 0}, "on_each_pair's_order": {"agree": 1, "disagree": 0}, "mean_difference": -2.55, "mean_absolute_difference_as_percent_of_the_mean_size": 5.7, "mean_absolute_difference_in_changes_between_members_as_percent_of_their_mean_size": 69.2}, "HSE06 against r²SCAN+rVV10": {"on_each_member's_sign": {"agree": 2, "disagree": 0}, "on_each_pair's_order": {"agree": 0, "disagree": 0, "too_close_to_tell": 1}, "mean_difference": -3.7, "mean_absolute_difference_as_percent_of_the_mean_size": 8.9, "mean_absolute_difference_in_changes_between_members_as_percent_of_their_mean_size": 107.7}}}]}